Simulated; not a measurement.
{"formula": "TiNbSb", "space_group": "I4/mmm", "property": "plasma frequency and Fermi velocity", "method": {"name": "r²SCAN", "program": "The DFT code and BoltzTraP2 26.3.1", "known_error": "In our tests on 28 metals, its plasma frequencies missed the measured ones by 13% in the median and were mostly too high, most of all in the magnets Fe and FeSn, at 1.7 and 2.6 times the measured."}, "notes": ["BoltzTraP2 interpolated the bands from 1050 irreducible k-points. The sums over the Fermi surface are at 300 K, without spin–orbit coupling, averaged over magnetic domains. The plasma frequency is Drude's, unscreened. All electrons are taken to have one mean free path λ, which isn't calculated. Correlations that make electrons heavier are left out.", "These are the figures of the magnetic order that is given, and can change much with that order."], "caution": "The crystal's structure or ground state is in some doubt; see the notes after the results.", "values": {"plasma_frequency_eV": 2.58, "rms_fermi_velocity_1e5_m_per_s": 2.91, "resistivity_times_mean_free_path_1e-16_ohm_m2": 23.2, "lowest_plasma_frequency_eV": 1.72, "highest_plasma_frequency_eV": 2.92, "resistivity_times_mean_free_path_along_best_axis_1e-16_ohm_m2": 18.8, "resistivity_times_mean_free_path_along_worst_axis_1e-16_ohm_m2": 43.2}, "structure": {"cell": {"a": 4.049, "c": 14.375}, "sites": [["Ti", "4e", 0, 0, 0.1579], ["Nb", "4c", 0, 0.5, 0], ["Sb", "4e", 0, 0, 0.3528]], "relaxed_in": "r²SCAN", "starting_structure": "a guess, made by putting other elements into a known structure and scaling its cell"}, "ground_state": {"method": "r²SCAN", "program": "dft", "energy_above_hull_meV_per_atom": 15, "magnetic_order": "antiferromagnetic"}, "notes_on_the_results": {"notes": ["The plasma frequency is 2.92 eV in the ab plane and 1.72 along c, with a root mean square of 2.58. On their own k-mesh, these sums have 0.59 states per eV and atom at the Fermi level.", "The resistivity times λ is 18.8 × 10⁻¹⁶ Ω m² in the ab plane and 43.2 along c, with a harmonic mean of 23.2.", "The remaining notes are on the crystal's structure and ground state.", "Only some starts reach its moments, and DFT often gives such a metal moments that the real one lacks, so this one's may not be real."]}, "run_times": {"this_property": ["r²SCAN single point with band energies, 8 runs (12 atoms, 400 k-points, spin-polarised): from 27 s (bands at 69 k-points) to 69 s (bands at 320 k-points) on 16 vCPUs (AMD EPYC), summing to 6.6 min.", "BoltzTraP2, band interpolation and Boltzmann transport, 4 runs (12 atoms, 14 bands): from 4 s (69 irreducible k-points) to 11 s (1,050 irreducible k-points) on 4 vCPUs (AMD EPYC), summing to 24 s.", "Together these used 1.8 vCPU-hours."]}}